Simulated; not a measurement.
{"formula": "NaY(SO4)2", "space_group": "P2_1/m", "property": "orbital make-up of the electronic states", "method": {"name": "r²SCAN, with Löwdin's projections of the states", "program": "our DFT code", "known_error": "In our tests on 61 crystals, our DFT code and VASP agreed within 0.05 eV on a centre and 1 point on a share nine times in ten, but another choice of orbitals often changes a share by 10 to 60% of itself, and typically moves a centre by 0.1 eV, or by 0.3 for an early metal's d and 0.7 for a metal's p."}, "notes": ["Our DFT code projects the states on free atoms' orbitals, made orthogonal by Löwdin's method, and our own script averages over energy, so counts and shares are approximate.", "A shell's centre is the mean energy of the middle 80% of its filled states, over all its element's atoms, and its marks are the means around their 10% and 90% points. Its count includes its share of the bonds, so a formally empty shell has one too.", "What a shell has below the lowest energy that is counted, as in the 2s bands of N, O and F, is left out, so its count can be short.", "Energies are from the valence-band top, and states are counted down to −12 eV. A shell may have gaps between its marks, so its centre is a mean and needn't be a level. Weight in a distant band can pull a mark far out, and the centre too.", "The shares of the highest filled and the lowest empty state are means over any states that are degenerate with them. Those within 0.3 eV can differ, since a flatter band nearby can outweigh that state.", "The rest of the states lies in shells that aren't named, such as most elements' outer s, or in no orbital, as between the atoms. Most metals' empty p shells aren't projected on, so their neighbours' counts and shares take in part of that weight.", "The d shell of Y is wide enough to take in part of the neighbours' states, so its weight in the filled states can be too high.", "The remaining notes are on the crystal's structure and ground state.", "The gap in r²SCAN is typically 20 to 30% too narrow, by our tests."], "values": {"filled_shells": {"Y 4d": {"electrons_per_atom": 1.1, "centre_eV": -4.06, "lower_mark_eV": -7.8, "upper_mark_eV": -1.0}, "S 3p": {"electrons_per_atom": 1.2, "centre_eV": -6.26, "lower_mark_eV": -7.0, "upper_mark_eV": -4.3}, "O 2p": {"electrons_per_atom": 4.9, "centre_eV": -2.94, "lower_mark_eV": -6.8, "upper_mark_eV": -0.5}}, "shares_within_0.3_eV_of_the_valence_band_top_percent": {"O 2p": 99, "Y 4d": 1, "the rest": 1}, "shares_within_0.3_eV_of_the_conduction_band_bottom_percent": {"Y 4d": 82, "S 3p": 6, "O 2p": 6, "the rest": 6}, "shares_of_the_highest_filled_state_percent": {"O 2p": 99, "the rest": 1}, "shares_of_the_lowest_empty_state_percent": {"Y 4d": 82, "S 3p": 7, "O 2p": 4, "the rest": 6}}, "structure": {"cell": {"a": 4.671, "b": 6.898, "c": 9.527, "beta": 97.32}, "sites": [["Na", "2e", 0.1348, 0.25, 0.3457], ["Y", "2e", 0.1516, 0.25, 0.8188], ["S", "2e", 0.6398, 0.25, 0.0719], ["S", "2e", 0.6658, 0.25, 0.5867], ["O", "2e", 0.322, 0.25, 0.0651], ["O", "2e", 0.3616, 0.25, 0.6171], ["O", "2e", 0.6707, 0.25, 0.435], ["O", "2e", 0.7, 0.25, 0.9209], ["O", "4f", 0.1801, 0.5802, 0.3418], ["O", "4f", 0.2334, 0.5773, 0.8544]], "relaxed_in": "r²SCAN", "starting_structure": "a guess, made by putting other elements into another crystal's structure, and relaxing or resizing it with learned potentials"}, "ground_state": {"method": "r²SCAN", "program": "our DFT code", "energy_above_hull_meV_per_atom": 0, "magnetic_order": "none"}, "run_times": {"this_property": ["Our DFT code, r²SCAN single point with density of states (24 atoms, 72 k-points, 576-point k-mesh for the density of states): 44 s on 16 vCPUs (Intel Xeon)."]}}